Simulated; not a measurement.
{"title": "Ordered monolayers of R–COOH (R = phenyl) on bare Ir(111)", "method": "Plane-wave PAW DFT in VASP 6.6.1, at 0 K with no vibrations. rev-vdW-DF2 relaxed the structures, and r²SCAN+rVV10, optB88-vdW and BEEF-vdW are single points on those. The three vdW-DFs use VASP's recommended PAW datasets at 500 eV, and r²SCAN+rVV10 harder ones at 600 eV. The single points have real-space projectors, a dipole correction and on a metal a finer mesh of k-points than the relaxations. Smearing is Gaussian, of 0.15 eV on a metal and otherwise 0.03, and energies are extrapolated to none. At each density, rigid molecules with extended chains were packed from random starts, the learned potential PET-MAD-S with D3 relaxed and varied the best of those, and DFT relaxed the lowest few. The free molecule is the lowest of up to four conformers, with its chain extended. A further search started with a ring lying flat on the face, and kept only layers whose every molecule is bound to it.", "known_errors": "This kind of calculation missed our marks against measured monolayers, each of which was compared at its measured density, or else at the one with the lowest energy per molecule. For 33 layers the change of work function was off by 0.5 to 0.6 eV (69 to 87%, by the functional), mostly too negative, which is about as poor as guessing one value. Only 8 of those were measured from a clean face, and there rev-vdW-DF2 was off by 0.4 eV (56%). The tilts of 22 were off by 23° (109%), mostly too large. The thicknesses of 13 were off by 18%, and the densities of 18 by 19%, both mostly too small. The energies are unchecked. A second, harder search of 55 random layers found a packing over 0.1 eV lower for 3 of them, by up to 0.3 eV (16%). It moved their changes of work function, which depend strongly on the packing, by about 0.14 eV (12%) on average, and by up to 1.6 eV. Finer k-points moved 16 layers' energies by at most 0.02 eV (0.3% on average). The layer is a perfect crystal with at most three molecules in its cell, on a flat face. So small a cell can space the heads unevenly, which overstates a layer's crowding. A real layer has disordered chains, domains and pinholes, and may rebuild the face, as thiolates do on Cu, Ag and Au by binding adatoms. The search started from the stated form of the head, with acidic protons free to move, so another form may be lower. No barrier to forming the layer, or to its falling apart, was calculated. The energies leave out the entropy that a gas loses on binding, and any solvent, so they don't by themselves say which density forms. ", "face": {"name": "bare Ir(111)", "made": "The slab was cut from the bulk crystal, with 4 atomic layers. The lowest 2 are held at the bulk's places. It keeps the lattice constants of r²SCAN+rVV10, and was relaxed again in each layer's own cell."}, "molecule": {"formula": "C₇H₆O₂", "smiles": "OC(=O)c1ccccc1", "R": "phenyl"}, "equation": "R–COOH → RCOO* + ½ H₂", "notation": "* marks what is on the face, and a negative energy is downhill from the clean face and the gas. A tilt is from the face's normal, and the thickness runs from the clean face's highest atom to each molecule's highest, both other than H, and is averaged over the cell's molecules. The change of work function is that of the vacuum level over the face, against that under the slab.", "layers": [{"molecules_per_nm²": 5.24, "area_per_molecule_Å²": 19.1, "molecules_in_the_cell": 2, "k_points": "6×8", "energy_of_the_equation_per_molecule_eV": {"r²SCAN+rVV10": -1.3, "optB88-vdW": -1.26}, "energy_per_area_in_rev-vdW-DF2_eV_per_nm²": -5.6, "change_of_work_function_eV": {"rev-vdW-DF2": -2.48, "r²SCAN+rVV10": -2.49, "optB88-vdW": -2.44, "BEEF-vdW": -2.32}, "work_function_of_the_clean_slab_eV": {"rev-vdW-DF2": 5.79, "r²SCAN+rVV10": 5.65, "optB88-vdW": 5.78, "BEEF-vdW": 5.72}, "tilt_of_each_tail_degrees": [0, 0], "thickness_Å": 7.0, "each_molecule's_bonds_to_the_face_Å": ["O–Ir 2.09, O–Ir 2.09", "O–Ir 2.11, O–Ir 2.12"], "packings_relaxed_with_the_potential": 80, "DFT's_other_packings_above_it_eV_per_molecule": [0.01, 0.02]}, {"molecules_per_nm²": 4.49, "area_per_molecule_Å²": 22.3, "molecules_in_the_cell": 2, "k_points": "7×7", "energy_of_the_equation_per_molecule_eV": {"r²SCAN+rVV10": -1.3, "optB88-vdW": -1.27}, "energy_per_area_in_rev-vdW-DF2_eV_per_nm²": -4.9, "change_of_work_function_eV": {"rev-vdW-DF2": -2.34, "r²SCAN+rVV10": -2.35, "optB88-vdW": -2.29, "BEEF-vdW": -2.18}, "work_function_of_the_clean_slab_eV": {"rev-vdW-DF2": 5.79, "r²SCAN+rVV10": 5.64, "optB88-vdW": 5.78, "BEEF-vdW": 5.72}, "tilt_of_each_tail_degrees": [17, 9], "thickness_Å": 6.9, "each_molecule's_bonds_to_the_face_Å": ["O–Ir 2.09, O–Ir 2.12", "O–Ir 2.09, O–Ir 2.12"], "packings_relaxed_with_the_potential": 80, "DFT's_other_packings_above_it_eV_per_molecule": [0.02, 0.05]}, {"molecules_per_nm²": 3.93, "area_per_molecule_Å²": 25.5, "molecules_in_the_cell": 2, "k_points": "4×9", "energy_of_the_equation_per_molecule_eV": {"r²SCAN+rVV10": -1.36, "optB88-vdW": -1.31}, "energy_per_area_in_rev-vdW-DF2_eV_per_nm²": -4.5, "change_of_work_function_eV": {"rev-vdW-DF2": -2.14, "r²SCAN+rVV10": -2.13, "optB88-vdW": -2.09, "BEEF-vdW": -1.97}, "work_function_of_the_clean_slab_eV": {"rev-vdW-DF2": 5.79, "r²SCAN+rVV10": 5.64, "optB88-vdW": 5.77, "BEEF-vdW": 5.71}, "tilt_of_each_tail_degrees": [19, 19], "thickness_Å": 6.7, "each_molecule's_bonds_to_the_face_Å": ["O–Ir 2.09, O–Ir 2.10", "O–Ir 2.09, O–Ir 2.10"], "packings_relaxed_with_the_potential": 80, "DFT's_other_packings_above_it_eV_per_molecule": [0.05, 0.06]}], "between_the_densities": {"molecules_per_nm²_with_the_lowest_energy_per_molecule": {"rev-vdW-DF2": 3.93, "r²SCAN+rVV10": 3.93, "optB88-vdW": 3.93, "BEEF-vdW": 3.93}, "one_density_is_within_0.05_eV_of_the_lowest_in_every_method": true, "energy_of_each_added_molecule_eV": {"from 3.93 to 4.49 per nm²": {"rev-vdW-DF2": -0.7, "r²SCAN+rVV10": -0.9, "optB88-vdW": -1.0, "BEEF-vdW": 0.1}, "from 4.49 to 5.24 per nm²": {"rev-vdW-DF2": -0.9, "r²SCAN+rVV10": -1.3, "optB88-vdW": -1.2, "BEEF-vdW": 0.0}}, "note": "An added molecule's energy is a small difference between two layers, which magnifies their errors several times."}, "structure_of_one_layer": {"molecules_per_nm²": 4.49, "cell_Å": [[-5.422, -4.695, 0.0], [1.355, -7.043, 0.0], [0.0, 0.0, 30.0]], "atoms_Å": ["Ir 0.00 -3.13 1.00 held", "Ir -4.07 -8.61 3.21 held", "Ir -2.71 -9.40 5.42", "Ir -2.70 -3.14 7.67", "Ir 0.00 -7.83 1.00 held", "Ir 0.00 -1.57 3.21 held", "Ir -4.07 -7.04 5.39", "Ir -2.74 -7.81 7.57", "Ir -4.07 -5.48 1.00 held", "Ir -2.71 -6.26 3.21 held", "Ir -1.35 -7.04 5.43", "Ir 0.00 -7.83 7.66", "Ir -4.07 -10.17 1.00 held", "Ir -4.07 -3.91 3.21 held", "Ir -2.69 -4.69 5.46", "Ir -1.36 -5.49 7.68", "Ir -2.71 -3.13 1.00 held", "Ir -1.36 -3.91 3.21 held", "Ir 0.00 -4.71 5.46", "Ir -4.04 -10.16 7.65", "Ir -2.71 -7.83 1.00 held", "Ir -1.36 -8.61 3.21 held", "Ir -1.37 -2.35 5.46", "Ir 0.02 -3.11 7.60", "Ir -1.36 -5.48 1.00 held", "Ir 0.00 -6.26 3.21 held", "Ir 1.35 -7.04 5.44", "Ir -4.06 -5.52 7.60", "O -1.56 -10.11 9.78", "C -2.70 -9.88 10.31", "O -3.84 -9.97 9.72", "C -2.76 -9.44 11.72", "C -3.89 -8.74 12.17", "C -3.96 -8.34 13.50", "C -2.93 -8.66 14.39", "C -1.81 -9.35 13.94", "C -1.70 -9.72 12.60", "H -4.69 -8.51 11.47", "H -4.84 -7.79 13.85", "H -3.00 -8.36 15.44", "H -0.99 -9.57 14.63", "H -0.81 -10.23 12.22", "O -0.06 -7.66 9.74", "C -0.63 -6.68 10.34", "O -1.29 -5.73 9.78", "C -0.48 -6.63 11.82", "C 0.63 -7.24 12.42", "C 0.82 -7.11 13.80", "C -0.10 -6.40 14.57", "C -1.22 -5.83 13.97", "C -1.41 -5.93 12.59", "H 1.34 -7.79 11.80", "H 1.70 -7.56 14.26", "H 0.05 -6.30 15.65", "H -1.96 -5.29 14.58", "H -2.28 -5.48 12.10"]}, "run_times": ["rev-vdW-DF2 relaxation of a molecule in VASP, with the learned potential PET-MAD-S choosing the steps (15 atoms): 346 s on 32 vCPUs (AMD EPYC).", "single points of a molecule in VASP, in rev-vdW-DF2, optB88-vdW, BEEF-vdW (15 atoms): 244 s on 32 vCPUs (AMD EPYC).", "single points of a molecule in VASP, in r²SCAN+rVV10 (15 atoms): 182 s on 32 vCPUs (AMD EPYC).", "rev-vdW-DF2 relaxation of a molecule in VASP, with the learned potential PET-MAD-S choosing the steps (2 atoms): 160 s on 8 vCPUs (AMD EPYC).", "single points of a molecule in VASP, in rev-vdW-DF2, optB88-vdW, BEEF-vdW (2 atoms): 206 s on 8 vCPUs (AMD EPYC).", "single points of a molecule in VASP, in r²SCAN+rVV10 (2 atoms): 183 s on 8 vCPUs (AMD EPYC).", "search over packings with the learned potential PET-MAD-S and D3, 6 runs (52 to 60 atoms): 193 to 526 s each on 32 vCPUs (AMD EPYC, Intel Xeon).", "rev-vdW-DF2 relaxation in VASP, with the learned potential PET-MAD-S choosing the steps, 9 runs (52 to 60 atoms): 591 to 1,839 s each on 32 vCPUs (AMD EPYC, Intel Xeon).", "rev-vdW-DF2 relaxation in VASP, with the learned potential PET-MAD-S choosing the steps, 10 runs (24 to 32 atoms): 666 to 1,521 s each on 16 vCPUs (AMD EPYC, Intel Xeon).", "single points in VASP, in rev-vdW-DF2, optB88-vdW, BEEF-vdW, 7 runs (52 to 60 atoms): 1,615 to 3,416 s each on 32 vCPUs (AMD EPYC, Intel Xeon).", "single points in VASP, in rev-vdW-DF2, optB88-vdW, BEEF-vdW, 7 runs (24 to 32 atoms): 1,215 to 2,816 s each on 16 vCPUs (AMD EPYC, Intel Xeon).", "single points in VASP, in r²SCAN+rVV10, 6 runs (24 to 60 atoms): 2,589 to 6,375 s each on 32 vCPUs (AMD EPYC, Intel Xeon).", "single points in VASP, in rev-vdW-DF2, with spin, 3 runs (52 to 60 atoms): 468 to 1,000 s each on 32 vCPUs (AMD EPYC, Intel Xeon)."]}